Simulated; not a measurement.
{"formula": "Al2GeO4", "space_group": "Ama2", "property": "lattice thermal conductivity", "of": {"temperature_K": 300}, "method": {"name": "the phonons' Boltzmann equation with three-phonon, four-phonon and isotope scattering, and wave-like tunnelling between branches, on forces from r²SCAN", "program": "The DFT code, phono3py 4.13 and FourPhonon 1.3, with our own scripts for the force constants", "known_error": "In our test of r²SCAN near 300 K on 44 crystals that are bonded in three dimensions, it lay typically 13% above single crystals' measured values and 50% above polycrystals', and one in ten was off by a factor of 2."}, "notes": ["The crystal is taken as perfectly ordered, and any mixing of its elements on one kind of site, as in a solid solution, would usually lower the conductivity, and greatly if their masses differ widely.", "The conductivity is a mean over directions, for the perfect lattice as it is at 0 K, whether or not that survives to this temperature.", "The force constants were fitted to the forces in 100 randomly displaced supercells, with Born charges found by perturbation theory with r²SCAN.", "The strongest bonds set the cubic forces' share, which says little of a loosely held atom.", "The carriers' medians are weighted by the heat that each mode carries, and that of the free path needn't be the product of the other two. These medians follow whichever modes still carry the heat, so more scattering can raise them.", "Branches are counted from the lowest at each wavevector.", "The phonons' mesh has 630 wavevectors, and a listed mode's share of the heat is that of all its equivalent wavevectors together. The modes nearest Γ also stand for the longer waves that the mesh misses, so their shares, and those of the lowest frequencies, depend on the mesh.", "Tunnelling between branches is in the conductivity, and is left out of the shares of the heat and of the medians.", "The grains' walls are taken to scatter every phonon. The values by axis within one grain have the bulk crystal's tunnelling.", "An element's sites are numbered in the order in which the structure lists them.", "Wavevectors q are in the reciprocal axes of the conventional cell.", "The remaining notes are on the crystal's structure and ground state.", "The gap in r²SCAN is typically 20 to 30% too narrow, by our tests."], "structure": {"cell": {"a": 8.102, "b": 9.571, "c": 4.963}, "sites": [["Al", "8c", 0.0522, 0.1677, 0], ["Ge", "4b", 0.25, 0.0825, 0.4914], ["O", "4a", 0, 0, 0.0708], ["O", "4b", 0.25, 0.1882, 0.1622], ["O", "8c", 0.0763, 0.2042, 0.6511]], "relaxed_in": "r²SCAN", "starting_structure": "a guess, made by putting other elements into another crystal's structure, and relaxing or resizing it with learned potentials"}, "values": {"conductivity_W_per_m_K": 11, "conductivity_by_axis_W_per_m_K": {"a": 10, "b": 9.4, "c": 15}, "isotopically_pure_conductivity_W_per_m_K": 12, "conductivity_in_100_nm_grains_W_per_m_K": 6.7, "conductivity_by_axis_within_one_100_nm_grain_W_per_m_K": {"a": 6.0, "b": 5.6, "c": 8.4}, "frequency_below_which_heat_is_carried_in_100_nm_grains_cm-1": {"50%": 89, "90%": 268}, "percent_of_heat_by_the_lowest_three_branches_in_100_nm_grains": 63, "lattice_thermal_diffusivity_mm2_per_s": 5.5, "isochoric_heat_capacity_MJ_per_m3_K": 2.09, "heat_carriers": {"median_free_path_nm": 64, "median_speed_km_per_s": 3.2, "median_lifetime_ps": 18, "percent_of_heat_capacity_that_carries_half_the_heat": 1.2}, "frequency_below_which_heat_is_carried_cm-1": {"50%": 65, "90%": 182}, "percent_of_heat_by_frequency_cm-1": {"0 to 50": 34, "50 to 100": 42, "100 to 150": 12, "150 to 200": 3, "200 to 250": 3, "250 to 300": 1, "over 300": 5}, "percent_of_heat_by_branch": {"1": 26, "2": 31, "3": 19, "4": 8, "5": 3, "6": 1, "7 to 42": 12}, "modes_that_carry_the_most_heat": [{"branch": 3, "at": "q = (0, 0, 1/9)", "equivalent_wavevectors": 2, "frequency_cm-1": 53, "speed_km_per_s": 6.7, "lifetime_ps": 47, "percent_of_heat": 2.7}, {"branch": 2, "at": "q = (1/7, 0, 0)", "equivalent_wavevectors": 2, "frequency_cm-1": 24, "speed_km_per_s": 4.1, "lifetime_ps": 160, "percent_of_heat": 2.5}, {"branch": 2, "at": "q = (0, 0, 1/9)", "equivalent_wavevectors": 2, "frequency_cm-1": 30, "speed_km_per_s": 3.9, "lifetime_ps": 110, "percent_of_heat": 2.2}, {"branch": 3, "at": "q = (0, 1/5, 1/9)", "equivalent_wavevectors": 4, "frequency_cm-1": 56, "speed_km_per_s": 5.8, "lifetime_ps": 31, "percent_of_heat": 2.1}, {"branch": 2, "at": "q = (1/7, 1/5, 1/9)", "equivalent_wavevectors": 8, "frequency_cm-1": 42, "speed_km_per_s": 3.6, "lifetime_ps": 45, "percent_of_heat": 2.0}, {"branch": 2, "at": "q = (1/7, 1/5, 0)", "equivalent_wavevectors": 4, "frequency_cm-1": 31, "speed_km_per_s": 3.4, "lifetime_ps": 88, "percent_of_heat": 2.0}, {"branch": 2, "at": "q = (0, 1/5, 1/9)", "equivalent_wavevectors": 4, "frequency_cm-1": 38, "speed_km_per_s": 3.8, "lifetime_ps": 65, "percent_of_heat": 1.9}, {"branch": 3, "at": "q = (1/7, 0, 0)", "equivalent_wavevectors": 2, "frequency_cm-1": 36, "speed_km_per_s": 5.3, "lifetime_ps": 72, "percent_of_heat": 1.9}], "heat_capacity_weighted_anharmonic_linewidth_percent_of_frequency": 1.2, "cubic_forces_at_classical_thermal_displacements_percent_of_harmonic": 15, "four_phonon_percent_of_heat_carrying_phonons_scattering": 11, "tunnelling_percent_of_conductivity": 3}, "ground_state": {"method": "r²SCAN", "program": "dft", "energy_above_hull_meV_per_atom": 139, "magnetic_order": "none"}, "notes_on_the_results": {"notes": ["The conductivity would be 12% higher without four-phonon scattering, and 1% lower in the relaxation-time approximation.", "Our own correction for the longest sound waves, which phono3py's mesh samples poorly, gives 13% of the conductivity.", "Tunnelling isn't calculated again for the mean values without four-phonon scattering, with one isotope of each element and in grains, but is held at 0.29 W/(m K).", "By the fitted force constants, the lowest optical mode at Γ is 66 cm⁻¹, with 54% of its kinetic energy on O (35% on O3 and 18% on O1) and 38% on Al; and the lowest mode of the waves that double the cell, at q = (1/2, 0, 0), is 48 cm⁻¹, moving the atoms mostly along b, with 38% of its kinetic energy on Ge, 35% on O (19% on O3 and 13% on O1) and 27% on Al.", "A separate calculation of its harmonic spectrum, by frozen waves, found no imaginary mode at its own wavevectors."]}, "run_times": {"this_property": ["Drawing of randomly displaced supercells: 2 s on 4 vCPUs (AMD EPYC).", "r²SCAN single point, 70 runs: from 7 s (70 atoms, 4 k-points) to 21 s (56 atoms, 2×2×2 k-mesh) on 16 vCPUs (AMD EPYC), summing to 13 min.", "r²SCAN single point, 34 runs: from 10 s (42 atoms, 2×2×2 k-mesh) to 28 s (56 atoms, 6 k-points) on 4 vCPUs (AMD EPYC), summing to 10 min.", "r²SCAN DFPT permittivity and Born charges with their ground state (14 atoms, 48 k-points, further k-points of its own for the field's response): 10 s on 16 vCPUs (AMD EPYC).", "phono3py and FourPhonon, phonon Boltzmann transport with three-phonon scattering and randomly sampled four-phonon processes, after a fit of force constants to given forces (14 atoms, 630 three-phonon q-points): 8.0 min on 16 vCPUs (Intel Xeon).", "Together these used 6.3 vCPU-hours."]}}